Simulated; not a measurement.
{"property": "local vibrational modes of a defect", "host": "bixbyite Y₂O₃", "formula": "Y2O3", "defect": "N on a site of O", "symbol": "N_O", "charge": "-1", "space_group_of_the_host": "Ia-3", "series": ["Local modes of an atom on a site of O in bixbyite Y₂O₃", "Local modes of N_O in bixbyite Y₂O₃, by charge", "Local modes of N_O(-1) across hosts"], "method": "Every value is calculated by DFT, and not measured, in the plane-wave PAW program VASP 6.6.1, and is in the meta-GGA r²SCAN unless it's under another method's name. The cell has 80 sites, on the lattice of r²SCAN in our DFT code, with one mean-value k-point, a cutoff of 500 eV and the PAW files N_GW_new, O_GW_new and Y_sv. Its charge has a uniform background, and its forces no correction for that. Each run began with a rough one in PBEsol, from neutral atoms, whose mismatch in charge can set off a BRMIX warning there. The form and spin that it starts from were the lowest at this charge in HSE06, in a search of many sites, shapes and spins in our DFT code, on an earlier build, in which this charge is stable for some Fermi levels. That leaves out states whose carrier spreads into the host's bands. Such a search misses a lower form in about 4% of cases. r²SCAN relaxed that start, and moved the light atom (N#1) by ±0.02 Å along three axes. The other force constants began as the perfect supercell's in r²SCAN, with guessed springs for new bonds. Those that a local mode needs were then calculated, by further moves along it, until at least 95% of it lay along calculated moves. That analysis is by our own code. To compare methods, the screened hybrid HSE06 and the GGAs PBEsol and RPBE were each set to relax the defect in that cell, and to move it there along the highest of those modes, up to three (only the highest of a degenerate set), allowing for a small change in their shape. As a check, r²SCAN did the same in a larger cell, of 160 sites. All keep that one lattice. Each method's own would change its values. There is no dispersion term, spin–orbit coupling, temperature or zero-point expansion of the lattice.", "lab_check": "For modes of heavier atoms, r²SCAN passed a check against 45 measured lines in semiconductors, with none in an oxide. It found no mode for one. Its harmonic values of the rest were 2.0% off on average and 9% at worst, and its changes between defects in one host were 8% off, with the right sign in 269 of the 270 that were over 3%. HSE06 was about 2% off, and PBEsol and RPBE 3 to 4% too low. Over both H and heavier atoms, 45 isotope shifts were 4.6% off. Most of the measured lines were read in abstracts, reviews and tables, and no mode in a gap of the host's bands was among them.", "known_error": "In 95 defects in oxides, nitrides and other crystals with wide gaps, a cell of about twice this size changed local modes by 0.5% on average and 2.6% at most, but for one that relaxed otherwise. A 2×2×2 k-mesh changed those of about 120 defects by 0.2% on average and 3% at most. Harder PAW files at 950 eV changed 115 defects' modes by 0.5% on average and 7% at most. Moving every atom changed three defects' by at most 0.2%. A mode near a band's edge can count as local in one cell and not in another, and one can be missed if it's weakly localised, above all in a gap, or if it lies mostly on a displaced neighbour. Under 1,000 cm⁻¹ HSE06's values, which come from its forces, are now and then rough. ", "definitions": "A local mode here lies outside the perfect crystal's phonon bands (over 1% above their top, or in a gap and 2.5% clear of them), and has at least 30% of its kinetic energy on the light atoms and their neighbours. The defect's other atoms may have modes of their own, which are given apart, and only where they were calculated and lie over 2% above the bands. The point group is that of the atoms within about 3 Å of the defect, to 0.05 Å. Modes that it makes degenerate are given as one, at their mean, since the cell's shape and its k-points can split them, and can lower the point group too. Wavenumbers are harmonic unless they're called anharmonic, and are for each element's commonest isotope. Whether a mode shows in infrared absorption or Raman scattering isn't calculated. A light atom's force constants and own wavenumbers are with every other atom held, along its three principal axes, and aren't lines of a spectrum. Its quartiles are those of the wavenumbers among which its kinetic energy along that axis is shared once all atoms move. Inside the host's bands these are rough, since they rest mostly on the perfect crystal's force constants, and are no sharp lines. A small v is a vacancy.", "structure_in_r²SCAN": {"shape": "One N lies on a 4-fold site of O, with 4 Y at 2.21 to 2.29 Å.", "point_group": "C1", "atoms_Å": {"N#1": "0.000 0.000 0.000", "Y#2": "1.120 1.599 -1.026", "Y#3": "0.798 -1.352 1.577", "Y#4": "-1.466 -1.340 -1.018", "Y#5": "-1.467 1.249 1.235"}, "largest_force_left_eV/Å": 0.005}, "electrons_in_r²SCAN": {"net_spin_μB": 0, "least_gap_within_one_spin_at_the_k_point_eV": 3.78, "energies_of_other_net_spins_above_it_unrelaxed_eV": {"2 μB": 4.01}}, "top_of_the_host's_phonon_bands_in_r²SCAN": "619 cm⁻¹, from the force constants of a perfect cell of 160 sites. Those lack the long-range field of the longest longitudinal optical waves, which may lie higher, or in a gap. Without that field a gap among the optical bands can also close, and a mode in it then isn't listed.", "local_modes": [{"r²SCAN_wavenumber_cm⁻¹": 657, "degeneracy": 1, "lies": "6% above the host's phonon bands", "shares_of_its_kinetic_energy": {"N#1": 0.69}, "moves_for_a_longest_of_1": {"N#1": "-0.41 -0.84 0.36", "Y#2": "0.03 0.05 -0.02"}, "changes_of_bonds_with_those_moves": {"N#1–Y#2": 1.04, "N#1–Y#3": -0.64, "N#1–Y#4": -0.63}, "direction_of_N#1's_move": "22° from a ⟨111⟩ direction", "isotopes_in_r²SCAN": [{"change": "¹⁵N in place of ¹⁴N at N#1", "wavenumber_cm⁻¹": 642, "shift_cm⁻¹": -14.7}], "by_method_cm⁻¹": {"r²SCAN": 657, "HSE06": 657, "PBEsol": 635, "RPBE": 649, "r²SCAN in the larger cell": 660}, "methods'_range_as_%_of_their_mean": 3.5}], "light_atoms_in_r²SCAN": [{"atom": "N#1", "neighbours_Å": {"Y#2": 2.206, "Y#3": 2.225, "Y#4": 2.232, "Y#5": 2.289}, "principal_axes": [{"axis": "-0.41 -0.84 0.36", "force_constant_eV/Å²": 18.7, "own_wavenumber_cm⁻¹": 602, "quartiles_cm⁻¹": [580, 660, 660]}, {"axis": "0.66 0.00 0.75", "force_constant_eV/Å²": 12.4, "own_wavenumber_cm⁻¹": 491, "quartiles_cm⁻¹": [420, 470, 580]}, {"axis": "0.63 -0.54 -0.55", "force_constant_eV/Å²": 10.7, "own_wavenumber_cm⁻¹": 457, "quartiles_cm⁻¹": [370, 440, 530]}]}], "bonds_by_method_Å": {"mean from N#1 to Y#2, Y#3, Y#4 and Y#5": {"r²SCAN": 2.238, "HSE06": 2.233, "PBEsol": 2.235, "RPBE": 2.235, "r²SCAN in the larger cell": 2.238}}, "host_crystal": {"primitive_cell_Å": ["5.3045 5.3045 5.3045", "5.3045 -5.3045 -5.3045", "-5.3045 5.3045 -5.3045"], "supercell_matrices": {"80 sites": [[1, 0, 1], [0, 1, 1], [-1, -1, 0]]}}, "run_times": ["r²SCAN relaxation, force constants and local modes, in VASP, in the small cell (80 atoms): 1,813 s on 16 vCPUs (AMD EPYC).", "HSE06 relaxation and displacements, in VASP, in the small cell (80 atoms): 1,084 s on 32 vCPUs (Intel Xeon).", "PBEsol relaxation and displacements, in VASP, in the small cell (80 atoms): 254 s on 16 vCPUs (Intel Xeon).", "RPBE relaxation and displacements, in VASP, in the small cell (80 atoms): 267 s on 16 vCPUs (AMD EPYC).", "r²SCAN relaxation and displacements, in VASP, in the main cell (160 atoms): 1,694 s on 32 vCPUs (Intel Xeon).", "r²SCAN single point at another spin, in VASP, in the small cell (80 atoms): 276 s on 16 vCPUs (AMD EPYC)."]}